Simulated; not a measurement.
{"subject": "Diffusion of the Sc interstitial along the coincidence interface of Al3Sc(111) with Ta-terminated WC-type TaN(0001)", "series": ["Interstitials diffusing along the coincidence interface of Al3Sc(111) with Ta-terminated WC-type TaN(0001), in which the moving element changes", "Diffusion of the Sc interstitial along interfaces of Al3Sc (L12), in which the liner or cap changes"], "method": "Plane-wave PAW r²SCAN, at a cutoff of 510 eV, with no spin–orbit coupling, zero-point energy, tunnelling or entropy. The periodic cell has 156 sites and one defect, 10.0 Å from its images. Its size is fixed, as are the atoms at its second interface, 14.3 Å away through the Al3Sc and 11.1 Å on the other side. The perfect crystal's cell has 108 sites, and meshes that are about as dense. A learned potential proposed the defect's forms and the hops between them, some of several atoms at once, from 4.5 Å into the Al3Sc, where heights are negative, to 1.0 Å beyond the interface. An optimiser of ours then relaxed on r²SCAN's forces the forms that might be lowest, and the forms and saddles of the lowest routes, aiming at 0.03 eV/Å, on 4 k-points and with a Gaussian smearing of 0.25 eV. Those runs had no spin. Hops in which atoms pass from site to site in a ring round the cell, or that take an antisite about half its width from the rest of the defect, were left out. Each relaxed hop was traced from end to end, in steps that move no atom by more than about 1 Å, so a short one may have no points but its ends and its top. No frequencies were calculated. Each energy is a single point on 27 k-points, with a search for lower electronic states, extrapolated from a smearing of 0.15 eV. There the program solves a few k-points and interpolates to the rest, and the search's trials take a coarser mesh. The other methods are such single points on r²SCAN's deciding structures, on 27 k-points, scaled to their own volume of Al3Sc: PBEsol (480 eV, lengths × 0.9961) and RPBE (480 eV, lengths × 1.0128). Lengths, charges and moments are r²SCAN's. A route is a chain of hops that carries the defect on without end, at least partly along the named direction, and its migration barrier is its highest point over that defect's lowest form. Forms with Sc on the other element's site, beside an extra atom of that, were sought too, and a barrier counts from one if it's lowest. Hops to them weren't sought systematically, though any that turned up count, and that atom wasn't followed away. The hops of the perfect crystal's lowest route were also offered to the search at the interface, wherever their Sc atom lies in that zone. The other element's atoms may move up to about 4 Å deeper, and forms with one well past the grain's middle were set aside. The clean interface has the crystal's composition, and a strongly bound defect may mean that a real one doesn't. Each migration barrier counts from the lowest state in its own cell, so where the interface binds the mover it can have a higher one than the crystal and still carry more.", "known_errors": "In random cases without a gap, a second search, twice as hard and on another potential, changed the easiest direction's value by 0.03 eV on average (2% of the mean value), and by over 0.1 eV in 4 of 32, and the other direction's by 0.02 eV on average (1% of the mean value), and by over 0.1 eV in 3 of 32. In tests, mostly of metals' grain boundaries, a new search in a cell of about twice the area changed the easiest direction's value by 0.15 eV on average (8% of the mean value), and by over 0.1 eV in 7 of 12, and the other direction's by 0.13 eV on average (6% of the mean value), and by over 0.1 eV in 3 of 11. One ordered boundary or interface at 0 K isn't a real one, which is more disordered and has many routes.", "lab_check": "This sort missed its lab check, of activation energies along wires' interfaces. Differences between liners or caps were off by 0.39 eV, or 128% of their measured size. Real liners and caps are often amorphous, and ours are crystals.", "clean_interface": {"method": "r²SCAN", "surface_cells_of_wire_and_partner": [1, 4], "angle_between_their_shortest_lattice_vectors_deg": 0.0, "wire_strain_percent": 0, "partner_principal_strains_percent": [-1.6, -1.6], "wire_thickness_A": 14.3, "partner_thickness_A": 11.1, "wire_atoms_in_a_full_layer": 12, "wire_atoms_added_at_the_interface": 0, "wires_outer_layers": [{"atoms": 12, "spacing_from_the_partners_first_layer_A": 2.37}], "pairs_across_the_interface": {"Al-N": {"shortest_A": 3.78}, "Al-Ta": {"shortest_A": 2.82, "within_3.49_A": {"pairs_per_nm2": 31.1, "mean_A": 2.85}}, "Sc-N": {"shortest_A": 4.02}, "Sc-Ta": {"shortest_A": 3.06, "within_4.08_A": {"pairs_per_nm2": 10.4, "mean_A": 3.06}}}, "work_of_separation_J_m2": 4.36, "work_of_parting_one_layer_within_the_wire_J_m2": 2.73, "found_by": "learned potentials' searches over translations and the number of the wire's formula units, with the lowest forms relaxed in r²SCAN. The orientation and termination were chosen, and the interface was kept sharp."}, "doubts": ["Some of these results are doubtful; see the notes after them."], "in_the_perfect_crystal": [{"defect": "the Sc interstitial", "searched": {"PET-MAD": {"starts": 156, "forms": 12, "paths": 297}, "r²SCAN": {"forms": 9, "paths": 2, "further_tops_looked_at": 6}}, "forms": [{"form": "A", "antisites": ["Sc on Al"], "atoms_between_sites": ["Al", "Al"], "Sc_atom_farthest_off_a_site": {"neighbours_A": {"Al": [2.83, 2.94, 2.94, 2.95, 2.95, 2.96, 2.96, 2.96, 2.97], "Sc": [3.01, 3.01, 3.02, 3.02]}, "next_atom_beyond_those_A": 4.12, "Voronoi_volume_A3": 17.9, "from_the_nearest_Sc_site_A": 2.89}, "host_atoms_well_off_their_sites": 2, "over_the_lowest_form_eV": {"r²SCAN": 0.0}}, {"form": "B", "antisites": ["Sc on Al"], "atoms_between_sites": ["Al"], "Sc_atom_farthest_off_a_site": {"neighbours_A": {"Al": [2.92, 2.92, 2.92, 2.92, 2.92, 2.92, 2.92, 2.92], "Sc": [3.0, 3.01, 3.01, 3.01]}, "next_atom_beyond_those_A": 3.55, "Voronoi_volume_A3": 18.0, "from_the_nearest_Sc_site_A": 2.89}, "host_atoms_well_off_their_sites": 2, "over_the_lowest_form_eV": {"r²SCAN": 0.13}}, {"form": "C", "atoms_between_sites": ["Sc"], "Sc_atom_farthest_off_a_site": {"neighbours_A": {"Al": [2.58, 2.58, 2.58, 2.58, 2.59, 2.59]}, "next_atom_beyond_those_A": 3.45, "Voronoi_volume_A3": 16.3, "from_the_nearest_Sc_site_A": 3.54}, "host_atoms_well_off_their_sites": 1, "over_the_lowest_form_eV": {"r²SCAN": 0.26}}, {"form": "D", "antisites": ["Sc on Al"], "atoms_between_sites": ["Al", "Al"], "Sc_atom_farthest_off_a_site": {"neighbours_A": {"Al": [2.89, 2.89, 2.89, 2.9, 2.9, 2.9, 2.93, 2.93], "Sc": [2.97, 2.97, 2.98, 2.98]}, "next_atom_beyond_those_A": 3.98, "Voronoi_volume_A3": 17.7, "from_the_nearest_Sc_site_A": 2.89}, "host_atoms_well_off_their_sites": 1, "over_the_lowest_form_eV": {"r²SCAN": 0.41}}, {"form": "E", "antisites": ["Sc on Al"], "atoms_between_sites": ["Al", "Al"], "Sc_atom_farthest_off_a_site": {"neighbours_A": {"Al": [2.87, 2.87, 2.88, 2.88, 2.91, 2.91, 2.91, 2.91], "Sc": [2.97, 2.97, 3.0, 3.09]}, "next_atom_beyond_those_A": 4.05, "Voronoi_volume_A3": 17.7, "from_the_nearest_Sc_site_A": 2.87}, "host_atoms_well_off_their_sites": 1, "over_the_lowest_form_eV": {"r²SCAN": 0.45}}, {"form": "F", "antisites": ["Sc on Al"], "atoms_between_sites": ["Al", "Al"], "Sc_atom_farthest_off_a_site": {"neighbours_A": {"Al": [2.83, 2.83, 2.88, 2.88, 2.91, 2.91, 2.91, 2.91], "Sc": [2.94, 2.94, 3.01, 3.02]}, "next_atom_beyond_those_A": 3.96, "Voronoi_volume_A3": 17.5, "from_the_nearest_Sc_site_A": 2.85}, "host_atoms_well_off_their_sites": 1, "over_the_lowest_form_eV": {"r²SCAN": 0.46}}, {"form": "G", "antisites": ["Sc on Al"], "atoms_between_sites": ["Al", "Al"], "Sc_atom_farthest_off_a_site": {"neighbours_A": {"Al": [2.8, 2.86, 2.87, 2.88, 2.89, 2.91, 2.92, 2.96], "Sc": [2.95, 2.96, 3.0, 3.07]}, "next_atom_beyond_those_A": 4.02, "Voronoi_volume_A3": 17.6, "from_the_nearest_Sc_site_A": 2.86}, "host_atoms_well_off_their_sites": 2, "over_the_lowest_form_eV": {"r²SCAN": 0.47}}, {"form": "H", "antisites": ["Sc on Al"], "atoms_between_sites": ["Al", "Al"], "Sc_atom_farthest_off_a_site": {"neighbours_A": {"Al": [2.87, 2.87, 2.9, 2.9, 2.91, 2.91, 2.91, 2.91], "Sc": [2.97, 2.97, 2.97, 2.98]}, "next_atom_beyond_those_A": 4.04, "Voronoi_volume_A3": 17.6, "from_the_nearest_Sc_site_A": 2.88}, "host_atoms_well_off_their_sites": 2, "over_the_lowest_form_eV": {"r²SCAN": 0.49}}], "main_hops": [{"hop": 1, "between_forms": ["A", "F"], "atoms_that_move_A": [["Al", 1.93], ["Al", 1.92], ["Al", 1.17], ["Al", 1.14]], "Al_at_the_top": {"neighbours_A": {"Al": [2.41, 2.45, 2.49, 2.49, 2.8], "Sc": [2.63, 2.93, 2.93]}, "next_atom_beyond_those_A": 3.27, "Voronoi_volume_A3": 14.9}, "top_over_its_two_ends_eV": {"r²SCAN": [0.66, 0.2]}, "top_over_the_lowest_form_eV": {"r²SCAN": 0.66}}, {"hop": 2, "between_forms": ["A", "C"], "atoms_that_move_A": [["Al", 2.39], ["Sc", 2.14], ["Al", 1.23]], "Al_at_the_top": {"neighbours_A": {"Al": [2.5, 2.5, 2.51, 2.51, 2.57], "Sc": [2.76]}, "next_atom_beyond_those_A": 3.42, "Voronoi_volume_A3": 16.1}, "top_over_its_two_ends_eV": {"r²SCAN": [0.8, 0.54]}, "top_over_the_lowest_form_eV": {"r²SCAN": 0.8}}], "lowest_route_in_any_direction": {"hops_in_a_repeat": 4, "repeat_A": 4.09, "highest_hop": 2, "migration_barrier_eV": {"r²SCAN": 0.8, "PBEsol": 0.82, "RPBE": 0.79}}}], "at_the_interface": [{"defect": "the Sc interstitial", "searched": {"PET-MAD": {"starts": 258, "forms": 23, "paths": 652}, "r²SCAN": {"forms": 16, "paths": 6, "further_tops_looked_at": 3}}, "forms": [{"form": "A", "antisites": ["Sc on Al"], "atoms_between_sites": ["Al"], "Sc_atom_farthest_off_a_site": {"height_A": -1.23, "neighbours_A": {"Al": [2.76, 2.87, 2.88, 2.89, 2.91, 3.0], "Ta": [2.94, 2.95, 3.01], "Sc": [2.99, 2.99, 3.08]}, "next_atom_beyond_those_A": 3.91, "Voronoi_volume_A3": 17.9, "from_the_nearest_Sc_site_A": 2.85}, "host_atoms_well_off_their_sites": 2, "over_the_lowest_form_eV": {"r²SCAN": 0.0}}, {"form": "B", "atoms_between_sites": ["Sc"], "Sc_atom_farthest_off_a_site": {"height_A": -4.6, "neighbours_A": {"Al": [2.62, 2.62, 2.62, 2.63, 2.63, 2.63]}, "next_atom_beyond_those_A": 3.15, "Voronoi_volume_A3": 16.7, "from_the_nearest_Sc_site_A": 3.24}, "host_atoms_well_off_their_sites": 1, "over_the_lowest_form_eV": {"r²SCAN": 0.09}}, {"form": "C", "antisites": ["Sc on Al"], "atoms_between_sites": ["Al"], "Sc_atom_farthest_off_a_site": {"height_A": -3.6, "neighbours_A": {"Al": [2.75, 2.76, 2.77, 2.91, 2.94, 2.98, 2.99, 3.07], "Sc": [2.97, 2.99, 2.99, 3.06]}, "next_atom_beyond_those_A": 3.98, "Voronoi_volume_A3": 17.7, "from_the_nearest_Sc_site_A": 2.8}, "host_atoms_well_off_their_sites": 2, "over_the_lowest_form_eV": {"r²SCAN": 0.1}}, {"form": "D", "antisites": ["Sc on Al"], "atoms_between_sites": ["Al"], "Sc_atom_farthest_off_a_site": {"height_A": -3.6, "neighbours_A": {"Al": [2.75, 2.76, 2.77, 2.91, 2.94, 2.98, 2.99, 3.07], "Sc": [2.97, 2.98, 2.99, 3.06]}, "next_atom_beyond_those_A": 3.97, "Voronoi_volume_A3": 17.7, "from_the_nearest_Sc_site_A": 2.8}, "host_atoms_well_off_their_sites": 2, "over_the_lowest_form_eV": {"r²SCAN": 0.1}}, {"form": "E", "atoms_between_sites": ["Sc"], "Sc_atom_farthest_off_a_site": {"height_A": -2.46, "neighbours_A": {"Al": [2.6, 2.6, 2.61, 2.63, 2.63, 2.63]}, "next_atom_beyond_those_A": 3.36, "Voronoi_volume_A3": 16.7, "from_the_nearest_Sc_site_A": 3.51}, "host_atoms_well_off_their_sites": 1, "over_the_lowest_form_eV": {"r²SCAN": 0.42}}, {"form": "F", "antisites": ["Sc on Al"], "atoms_between_sites": ["Al", "Al"], "Sc_atom_farthest_off_a_site": {"height_A": -3.78, "neighbours_A": {"Al": [2.67, 2.86, 2.86, 2.91, 2.91, 3.08, 3.08, 3.27, 3.27], "Sc": [2.95, 2.96, 2.98, 2.98]}, "next_atom_beyond_those_A": 4.0, "Voronoi_volume_A3": 18.0, "from_the_nearest_Sc_site_A": 2.79}, "host_atoms_well_off_their_sites": 2, "over_the_lowest_form_eV": {"r²SCAN": 0.51}}, {"form": "G", "antisites": ["Sc on Al"], "atoms_between_sites": ["Al", "Al"], "Sc_atom_farthest_off_a_site": {"height_A": -3.77, "neighbours_A": {"Al": [2.67, 2.86, 2.87, 2.91, 2.91, 3.07, 3.07, 3.26, 3.26], "Sc": [2.95, 2.96, 2.98, 2.98]}, "next_atom_beyond_those_A": 4.01, "Voronoi_volume_A3": 18.0, "from_the_nearest_Sc_site_A": 2.8}, "host_atoms_well_off_their_sites": 2, "over_the_lowest_form_eV": {"r²SCAN": 0.51}}, {"form": "H", "antisites": ["Sc on Al"], "atoms_between_sites": ["Al", "Al"], "Sc_atom_farthest_off_a_site": {"height_A": -3.31, "neighbours_A": {"Al": [2.66, 2.66, 2.72, 2.78, 2.79], "Sc": [2.93, 2.95, 3.0, 3.03]}, "next_atom_beyond_those_A": 3.44, "Voronoi_volume_A3": 17.7, "from_the_nearest_Sc_site_A": 2.89}, "host_atoms_well_off_their_sites": 2, "over_the_lowest_form_eV": {"r²SCAN": 0.78}}], "main_hops": [{"hop": 1, "between_forms": ["B", "F"], "atoms_that_move_A": [["Al", 1.87], ["Sc", 1.83]], "Al_at_the_top": {"height_A": -2.36, "neighbours_A": {"Al": [2.45, 2.5, 2.5, 2.54, 2.54], "Sc": [2.72]}, "next_atom_beyond_those_A": 3.27, "Voronoi_volume_A3": 15.6}, "top_over_its_two_ends_eV": {"r²SCAN": [0.44, 0.02]}, "top_over_the_lowest_form_eV": {"r²SCAN": 0.53}}, {"hop": 2, "between_forms": ["H", "E"], "atoms_that_move_A": [["Al", 1.5], ["Sc", 1.36]], "Al_at_the_top": {"height_A": -4.5, "neighbours_A": {"Al": [2.48, 2.49, 2.5, 2.57, 2.61], "Sc": [2.72]}, "next_atom_beyond_those_A": 3.09, "Voronoi_volume_A3": 15.6}, "top": "Its higher end, as no barrier was found between the two.", "top_over_its_two_ends_eV": {"r²SCAN": [0.0, 0.36]}, "top_over_the_lowest_form_eV": {"r²SCAN": 0.78}}, {"hop": 3, "between_forms": ["H", "C"], "atoms_that_move_A": [["Al", 1.25], ["Al", 1.22]], "Al_at_the_top": {"height_A": -3.17, "neighbours_A": {"Al": [2.48, 2.56, 2.58, 2.62, 2.67], "Sc": [2.84, 2.89, 2.91, 2.98]}, "next_atom_beyond_those_A": 3.44, "Voronoi_volume_A3": 15.8}, "top": "Its higher end, as no barrier was found between the two.", "top_over_its_two_ends_eV": {"r²SCAN": [0.0, 0.68]}, "top_over_the_lowest_form_eV": {"r²SCAN": 0.78}}, {"hop": 4, "between_forms": ["F", "C"], "atoms_that_move_A": [["Al", 2.31], ["Al", 2.25], ["Al", 2.18], ["Al", 0.81]], "Al_at_the_top": {"height_A": -0.77, "neighbours_A": {"Al": [2.37, 2.37, 2.38], "Ta": [2.58, 2.58, 2.71], "Sc": [2.82]}, "next_atom_beyond_those_A": 3.16, "Voronoi_volume_A3": 14.4}, "top_over_its_two_ends_eV": {"r²SCAN": [0.72, 1.13]}, "top_over_the_lowest_form_eV": {"r²SCAN": 1.23}}], "lowest_route_along_[10-1]": {"hops_in_a_repeat": 8, "repeat_A": {"[10-1]": 2.89, "[-12-1]": 5.01}, "highest_hop": 4, "migration_barrier_eV": {"r²SCAN": 1.23, "PBEsol": 1.14, "RPBE": 1.17}}, "lowest_route_along_[-12-1]": {"hops_in_a_repeat": 8, "repeat_A": {"[10-1]": 2.89, "[-12-1]": 5.01}, "highest_hop": 4, "migration_barrier_eV": {"r²SCAN": 1.23, "PBEsol": 1.14, "RPBE": 1.17}}}], "result": {"in the perfect crystal": {"migration_barrier_eV": {"r²SCAN": 0.8, "PBEsol": 0.82, "RPBE": 0.79}}, "along [10-1]": {"migration_barrier_eV": {"r²SCAN": 1.23, "PBEsol": 1.14, "RPBE": 1.17}}, "along [-12-1]": {"migration_barrier_eV": {"r²SCAN": 1.23, "PBEsol": 1.14, "RPBE": 1.17}}, "segregation_energy_eV_negative_if_bound": {"r²SCAN": -0.6, "PBEsol": -0.54, "RPBE": -0.52}, "easiest_top_over_the_lowest_state_in_the_perfect_crystal_eV": {"r²SCAN": 0.63, "PBEsol": 0.6, "RPBE": 0.65}, "easiest_direction_less_the_perfect_crystal_eV": {"r²SCAN": 0.43, "PBEsol": 0.32, "RPBE": 0.38}, "agreement": "The methods agree on the sign. In r²SCAN, PBEsol and RPBE the migration barrier is higher along the interface. They span 0.11 eV, or 26% of the largest.", "with_the_segregation_energy_counted": {"about": "That difference plus the segregation energy is the change in the activation energy of the flux that this defect carries, while it's dilute and in equilibrium with the perfect crystal. A strongly bound one soon fills its sites, and then gains less. Another defect may carry more.", "easiest_direction_less_the_perfect_crystal_eV": {"r²SCAN": -0.17, "PBEsol": -0.22, "RPBE": -0.14}, "agreement": "The methods agree on the sign. In r²SCAN, PBEsol and RPBE that flux has a lower activation energy along the interface. They span 0.08 eV, or 36% of the largest."}, "log10_rates": {"about": "The common logarithm of (kT/h) exp(−E/kT), per second, with that migration barrier as E. The prefactor is assumed, and entropies and correlation are left out, so it may be off by a few powers of ten. It's for a defect that is already there.", "at_100_C": {"easiest direction": {"r²SCAN": -3.7, "PBEsol": -2.5, "RPBE": -2.9, "spread": 1.2}, "perfect crystal": {"r²SCAN": 2.1, "PBEsol": 1.8, "RPBE": 2.2, "spread": 0.4}}, "at_400_C": {"easiest direction": {"r²SCAN": 3.9, "PBEsol": 4.6, "RPBE": 4.4, "spread": 0.7}, "perfect crystal": {"r²SCAN": 7.2, "PBEsol": 7.0, "RPBE": 7.2, "spread": 0.2}}}}, "structures": {"of": "the Sc interstitial, at the interface, relaxed in r²SCAN", "cell_A": [[8.6688, 5.0049, 0.0], [-8.6688, 5.0049, 0.0], [-2.8896, 1.6683, 25.4146]], "interface_at_z_A": 12.71, "symbols": "Al Al Al N N N N Ta Ta Ta Ta Al Al Al N N N N Ta Ta Ta Ta Al Al Al N N N N Ta Ta Ta Ta Sc Sc Sc Al Al Al Al Al Al Al Al Al Al Al Al Al Al Al Ta Ta Ta Ta N N N N Ta Ta Ta Ta N N N N Ta Ta Ta Ta Al Al Al Al Al Al Al Al Al Al Al Al Al Al Al Ta Ta Ta Ta N N N N Ta Ta Ta Ta N N N N Ta Ta Ta Ta Al Al Al Al Al Al Al Al Al Al Al Al Al Al Al Ta Ta Ta Ta N N N N Ta Ta Ta Ta N N N N Ta Ta Ta Ta Sc Sc Sc Sc Sc Sc Sc Sc Sc Sc Sc Sc Sc Sc Sc Sc", "lowest_form_A": [[-2.83, 4.97, 24.92], [-1.44, 2.57, 24.92], [-0.06, 4.97, 24.92], [1.45, 2.5, 21.14], [-2.9, 5.01, 21.14], [-1.44, 2.5, 21.14], [0.01, 5.01, 21.14], [-0.0, 3.34, 22.6], [-4.33, 5.84, 22.64], [-2.89, 3.34, 22.6], [-1.44, 5.84, 22.6], [-5.72, 9.98, 24.92], [-4.33, 7.58, 24.92], [-2.94, 9.98, 24.92], [-1.44, 7.51, 21.14], [-5.78, 10.02, 21.14], [-4.33, 7.5, 21.14], [-2.88, 10.02, 21.14], [-2.89, 8.35, 22.6], [-7.22, 10.85, 22.64], [-5.78, 8.35, 22.6], [-4.33, 10.84, 22.6], [0.06, 9.98, 24.92], [1.45, 7.58, 24.92], [2.84, 9.98, 24.92], [4.34, 7.51, 21.14], [-0.0, 10.02, 21.14], [1.45, 7.5, 21.14], [2.9, 10.02, 21.14], [2.89, 8.35, 22.6], [-1.44, 10.85, 22.64], [0.0, 8.35, 22.6], [1.45, 10.84, 22.6], [1.45, 2.5, 25.11], [-1.44, 7.51, 25.11], [4.34, 7.51, 25.11], [2.87, 1.68, 1.95], [1.45, 4.14, 1.94], [0.03, 1.68, 1.94], [-2.89, 5.0, 4.3], [-1.44, 2.5, 4.28], [0.0, 4.99, 4.28], [0.02, 3.32, 6.68], [1.41, 0.78, 6.57], [2.91, 3.38, 6.57], [-0.09, 1.69, 9.04], [-2.61, 4.87, 11.75], [-1.4, 2.49, 11.57], [0.02, 4.99, 11.58], [-0.02, 6.68, 1.94], [-1.44, 9.15, 1.94], [0.01, 3.36, 13.9], [-4.33, 5.83, 13.85], [-2.88, 3.32, 13.94], [-1.44, 5.87, 13.95], [1.44, 2.51, 15.39], [-2.89, 5.01, 15.38], [-1.44, 2.5, 15.38], [0.0, 5.01, 15.39], [0.0, 3.34, 16.81], [-4.33, 5.84, 16.8], [-2.89, 3.34, 16.82], [-1.44, 5.84, 16.82], [1.44, 2.51, 18.26], [-2.89, 5.01, 18.26], [-1.44, 2.5, 18.26], [0.0, 5.01, 18.26], [0.0, 3.34, 19.71], [-4.33, 5.84, 19.71], [-2.89, 3.34, 19.71], [-1.44, 5.84, 19.71], [-2.86, 6.68, 1.95], [-5.77, 10.01, 4.28], [-4.33, 7.49, 4.3], [-2.89, 10.01, 4.28], [-2.9, 8.38, 6.55], [-1.4, 5.78, 6.55], [-0.01, 8.33, 6.68], [-1.34, 9.24, 9.05], [-2.47, 6.88, 8.68], [-4.34, 7.73, 11.72], [-2.9, 10.06, 11.58], [5.76, 6.69, 1.94], [4.34, 9.15, 1.95], [2.92, 6.69, 1.94], [0.01, 10.0, 4.29], [-2.89, 8.36, 13.93], [-7.25, 10.87, 13.89], [-5.79, 8.35, 13.94], [-4.32, 10.85, 13.92], [-1.44, 7.52, 15.4], [-5.78, 10.02, 15.38], [-4.33, 7.5, 15.37], [-2.88, 10.02, 15.38], [-2.89, 8.35, 16.81], [-7.22, 10.85, 16.81], [-5.78, 8.35, 16.81], [-4.33, 10.85, 16.81], [-1.44, 7.51, 18.26], [-5.78, 10.02, 18.26], [-4.33, 7.51, 18.26], [-2.89, 10.02, 18.26], [-2.89, 8.35, 19.71], [-7.22, 10.85, 19.71], [-5.78, 8.35, 19.71], [-4.33, 10.85, 19.71], [1.44, 7.51, 4.28], [2.9, 10.01, 4.3], [2.82, 8.33, 6.55], [4.34, 5.85, 6.66], [5.86, 8.33, 6.54], [5.81, 6.55, 9.05], [4.35, 8.71, 8.64], [2.88, 6.57, 8.98], [-0.04, 9.97, 11.57], [1.38, 7.52, 11.6], [2.65, 9.88, 11.74], [4.37, 0.77, 10.01], [2.53, 1.87, 8.7], [1.38, 4.23, 9.02], [0.14, 6.68, 9.07], [2.89, 8.31, 13.93], [-1.43, 10.86, 13.86], [-0.01, 8.36, 13.92], [1.44, 10.85, 13.94], [4.34, 7.51, 15.39], [-0.0, 10.02, 15.38], [1.44, 7.51, 15.39], [2.89, 10.01, 15.37], [2.89, 8.35, 16.81], [-1.44, 10.85, 16.81], [0.0, 8.35, 16.82], [1.45, 10.85, 16.82], [4.34, 7.51, 18.26], [0.0, 10.02, 18.26], [1.45, 7.51, 18.26], [2.89, 10.02, 18.26], [2.89, 8.35, 19.71], [-1.44, 10.85, 19.71], [0.0, 8.35, 19.71], [1.45, 10.85, 19.71], [-1.44, 4.17, 1.92], [1.44, 2.5, 4.27], [4.34, 0.82, 6.72], [-1.55, 4.2, 9.06], [1.48, 2.42, 11.29], [-4.33, 9.17, 1.92], [-1.43, 7.51, 4.26], [1.44, 5.83, 6.6], [-4.28, 9.03, 9.0], [-1.5, 7.48, 11.29], [1.45, 9.18, 1.92], [4.34, 7.49, 4.26], [7.23, 5.83, 6.64], [1.55, 9.23, 9.06], [4.37, 7.65, 11.28], [2.88, 5.06, 11.48]], "top_of_the_easiest_route_A": [[-2.83, 4.97, 24.92], [-1.44, 2.57, 24.92], [-0.06, 4.97, 24.92], [1.45, 2.5, 21.14], [-2.9, 5.01, 21.14], [-1.44, 2.5, 21.14], [0.01, 5.01, 21.14], [-0.0, 3.34, 22.6], [-4.33, 5.84, 22.64], [-2.89, 3.34, 22.6], [-1.44, 5.84, 22.6], [-5.72, 9.98, 24.92], [-4.33, 7.58, 24.92], [-2.94, 9.98, 24.92], [-1.44, 7.51, 21.14], [-5.78, 10.02, 21.14], [-4.33, 7.5, 21.14], [-2.88, 10.02, 21.14], [-2.89, 8.35, 22.6], [-7.22, 10.85, 22.64], [-5.78, 8.35, 22.6], [-4.33, 10.84, 22.6], [0.06, 9.98, 24.92], [1.45, 7.58, 24.92], [2.84, 9.98, 24.92], [4.34, 7.51, 21.14], [-0.0, 10.02, 21.14], [1.45, 7.5, 21.14], [2.9, 10.02, 21.14], [2.89, 8.35, 22.6], [-1.44, 10.85, 22.64], [0.0, 8.35, 22.6], [1.45, 10.84, 22.6], [1.45, 2.5, 25.11], [-1.44, 7.51, 25.11], [4.34, 7.51, 25.11], [2.86, 1.68, 1.96], [1.44, 4.14, 1.95], [0.02, 1.68, 1.96], [-2.89, 4.99, 4.3], [-1.46, 2.5, 4.3], [-0.02, 5.0, 4.27], [-0.09, 3.35, 6.57], [1.44, 0.86, 6.68], [2.94, 3.35, 6.61], [2.91, 1.64, 9.0], [2.27, 5.39, 11.08], [-0.09, 1.61, 9.1], [-2.84, 4.87, 11.6], [-1.37, 2.59, 11.6], [-0.16, 4.96, 11.58], [0.01, 3.34, 13.93], [-4.32, 5.82, 13.85], [-2.88, 3.33, 13.93], [-1.44, 5.85, 13.92], [1.44, 2.5, 15.4], [-2.89, 5.01, 15.37], [-1.44, 2.5, 15.38], [0.01, 5.01, 15.36], [0.0, 3.34, 16.81], [-4.33, 5.84, 16.81], [-2.88, 3.34, 16.81], [-1.44, 5.84, 16.81], [1.45, 2.51, 18.26], [-2.89, 5.01, 18.26], [-1.44, 2.5, 18.26], [0.01, 5.01, 18.26], [0.0, 3.34, 19.71], [-4.33, 5.84, 19.71], [-2.89, 3.34, 19.71], [-1.44, 5.84, 19.71], [-0.03, 6.69, 1.95], [-1.45, 9.15, 1.96], [-2.87, 6.69, 1.96], [-5.77, 10.0, 4.28], [-4.33, 7.51, 4.31], [-2.9, 10.0, 4.31], [-2.9, 8.34, 6.66], [-1.44, 5.83, 6.66], [0.0, 8.35, 6.65], [0.02, 6.66, 9.03], [-1.42, 9.14, 8.96], [-2.87, 6.65, 8.97], [-4.5, 9.27, 11.94], [-4.28, 7.0, 11.32], [-2.42, 10.24, 11.28], [-2.88, 8.34, 13.91], [-7.22, 10.85, 13.81], [-5.79, 8.32, 13.97], [-4.32, 10.87, 13.96], [-1.44, 7.51, 15.38], [-5.78, 10.02, 15.37], [-4.32, 7.5, 15.37], [-2.88, 10.02, 15.37], [-2.88, 8.34, 16.81], [-7.22, 10.85, 16.8], [-5.78, 8.34, 16.82], [-4.33, 10.85, 16.82], [-1.44, 7.51, 18.26], [-5.78, 10.02, 18.26], [-4.33, 7.51, 18.26], [-2.88, 10.01, 18.26], [-2.89, 8.35, 19.71], [-7.22, 10.85, 19.71], [-5.78, 8.35, 19.71], [-4.33, 10.85, 19.71], [5.75, 6.69, 1.95], [4.33, 9.15, 1.96], [2.91, 6.69, 1.95], [0.0, 10.01, 4.31], [1.44, 7.54, 4.28], [2.88, 10.01, 4.3], [2.87, 8.36, 6.64], [4.32, 5.81, 6.65], [5.75, 8.33, 6.64], [5.75, 6.67, 8.96], [4.3, 9.18, 9.05], [2.89, 6.71, 8.89], [0.14, 10.04, 11.6], [1.38, 7.7, 11.63], [2.85, 9.92, 11.59], [2.9, 8.35, 13.93], [-1.43, 10.85, 13.85], [-0.01, 8.35, 13.93], [1.46, 10.85, 13.93], [4.34, 7.52, 15.4], [-0.0, 10.02, 15.37], [1.45, 7.51, 15.36], [2.9, 10.01, 15.38], [2.89, 8.35, 16.81], [-1.44, 10.85, 16.81], [0.0, 8.34, 16.81], [1.45, 10.85, 16.82], [4.34, 7.51, 18.26], [0.0, 10.01, 18.26], [1.45, 7.51, 18.26], [2.9, 10.01, 18.26], [2.89, 8.34, 19.71], [-1.44, 10.85, 19.71], [0.0, 8.34, 19.71], [1.45, 10.85, 19.71], [-1.46, 4.17, 1.92], [1.44, 2.5, 4.29], [4.35, 0.81, 6.66], [-1.55, 4.14, 9.04], [1.56, 2.58, 11.38], [-4.33, 9.18, 1.93], [-1.45, 7.5, 4.3], [1.43, 5.88, 6.55], [-4.29, 9.16, 9.14], [-1.48, 7.54, 11.33], [1.44, 9.18, 1.92], [4.32, 7.5, 4.29], [7.21, 5.83, 6.66], [1.44, 9.19, 9.05], [4.32, 7.4, 11.33], [1.34, 4.08, 8.85]]}, "notes_on_the_results": {"doubts": ["For the Sc interstitial, at the interface: its lowest form has an atom on another element's site, and might come apart.", "For the Sc interstitial, at the interface: its route along [10-1] passes a form with an atom on another element's site, and such routes weren't sought systematically.", "For the Sc interstitial, at the interface: its route along [-12-1] passes a form with an atom on another element's site, and such routes weren't sought systematically.", "For the Sc interstitial, at the interface: its highest hop along [10-1] moves 4 atoms at once, by 7.6 Å in all, in a cell only 10.0 Å wide, so its barrier may depend on that width.", "For the Sc interstitial, at the interface: its highest hop along [-12-1] moves 4 atoms at once, by 7.6 Å in all, in a cell only 10.0 Å wide, so its barrier may depend on that width.", "For the Sc interstitial, in the perfect crystal: its lowest form has an atom on another element's site, and might come apart.", "For the Sc interstitial, in the perfect crystal: its route in any direction passes a form with an atom on another element's site, and such routes weren't sought systematically."]}, "run_times": ["search for forms and paths on the learned potential PET-MAD, 2 runs (157 atoms): 1,913 to 2,849 s each on 16 vCPUs (AMD EPYC, Intel Xeon).", "r²SCAN relaxations of forms, paths and saddles in the DFT code, 30 runs (109 to 157 atoms): 108 to 3,602 s each on 8 vCPUs (AMD EPYC, Intel Xeon).", "search for forms and paths on the learned potential PET-MAD, 10 runs (109 to 157 atoms): 2 to 2,661 s each on 8 vCPUs (AMD EPYC, Intel Xeon).", "r²SCAN single point, with a search for lower electronic states, in the DFT code, 9 runs (157 atoms): 866 to 2,691 s each on 16 vCPUs (AMD EPYC, Intel Xeon).", "r²SCAN single point, with a search for lower electronic states, in the DFT code, 2 runs (156 to 157 atoms): 46 to 51 s each on one H100.", "PBEsol stresses of the perfect crystal, for its lattice, in the DFT code (4 atoms): 5 s on 16 vCPUs (AMD EPYC).", "PBEsol single point, with a search for lower electronic states, in the DFT code, 2 runs (157 atoms): 27 s each on one H100.", "RPBE stresses of the perfect crystal, for its lattice, in the DFT code (4 atoms): 5 s on 16 vCPUs (AMD EPYC).", "RPBE single point, with a search for lower electronic states, in the DFT code, 3 runs (156 to 157 atoms): 28 to 33 s each on one H100.", "PBEsol single point, with a search for lower electronic states, in the DFT code (156 atoms): 24 s on one H200.", "r²SCAN single point, with a search for lower electronic states, in the DFT code, 11 runs (108 to 109 atoms): 396 to 2,629 s each on 8 vCPUs (AMD EPYC, Intel Xeon).", "PBEsol single point, with a search for lower electronic states, in the DFT code, 3 runs (108 to 109 atoms): 115 to 706 s each on 8 vCPUs (AMD EPYC, Intel Xeon).", "RPBE single point, with a search for lower electronic states, in the DFT code, 3 runs (108 to 109 atoms): 118 to 187 s each on 8 vCPUs (AMD EPYC)."]}